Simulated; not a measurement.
{"property": "cleavage with guests", "host": "Ru", "host_structure": "hcp", "plane": "(0 0 0 1)", "guest": "Ge on Ru sites", "coverage": "3.95 per nm², which is 1 in 4 of the plane's own cells", "series": ["The cleavage of hcp Ru on (0 0 0 1), with guests on Ru sites, 1 in 4 cells", "The cleavage of hcp Ru on (0 0 0 1), with Ge on Ru sites"], "definition": "The guests lie in an ordered sheet at the cut. The work of separation is the energy to part the crystal at a cut, per unit area, and so is the sum of the two new faces' energies. The rigid one moves the two sides apart with no atom relaxed, and the traction is its slope with the opening. The relaxed work's change for each guest is the guest's energy on the new face less that in the crystal, which is the segregation energy in Rice and Wang's theory of embrittlement. A negative one weakens the crystal. The number of guests is fixed, as in a fast fracture, and every cell is neutral. The relaxed work takes them from their lowest form in the crystal to their lowest on a face, and the rigid one parts the crystal as it has relaxed around them. The rigid values are those of one cut. The cut one layer further along, or one that leaves the guests on the other half, can be weaker. Other defects of the same atoms in the crystal, such as an interstitial guest beside a vacancy, weren't searched, and may be lower. The z axis is the plane's normal, so a slab's upper face is (0 0 0 1).", "method": "r²SCAN in VASP 6.6.1 (a patched build), on 32 sites that are 17.0 Å thick, in a cell of 5.41 × 5.41 Å at 60°, with about 12.5 Å of vacuum once they're apart. The learned potential PET-MAD ranked the plane's cuts, of which r²SCAN's lowest was taken, and searched the clean faces for a reconstruction in this cell. It then relaxed the guest from the faces' outermost Ru sites, and from each sort of Ru site in the crystal, in 22 relaxations. r²SCAN relaxed the lowest forms, and every value and structure here is DFT's. In the crystal the plane's lattice and the cell's lean were held, and its height relaxed on the coarser mesh, so the traction at no opening isn't quite zero. The guest was given no moment of its own in its relaxations. In the guest's relaxations, the host's own atoms were given moments only on a face whose clean form has some. Proposed forms in which a layer peels off, or a whole dense plane of a clean face slides onto other sites, were left out, since in a metastable crystal they begin another phase. The slab's middle, with 8 of its atoms, was held as in the crystal. The rest was relaxed on 25 k-points, and the energy is on 75 k-points, with Methfessel–Paxton smearing of 0.16 eV and, where its faces differ, a dipole correction. A relaxation had that only if the slab has a gap and its two vacuum levels differ by over 1 eV. The closed cell has the same points in the plane, and its cut was opened by lengthening its third vector, with fewer points along that as it opens, which can move the curve's tail by up to 3% of the work. All values are from plane waves to 600 eV and the PAW datasets Ru_sv_GW and Ge_d_GW. Stresses were corrected for the basis's Pulay stress. Moments, parallel on each face, were tried on any d elements among the atoms that lose bonds. A magnetic state is given if it's over 4 meV lower, so where moments are just setting in, a traction can be too high by a few per cent of the peak. PBEsol, RPBE and r²SCAN+rVV10 repeated the key energies, and the traction at r²SCAN's peak, as single points on its structures, strained to their own lattices, but for r²SCAN+rVV10, which is on r²SCAN's. The other functionals had the starting moments of r²SCAN's magnetic states, and tried no others. Bader's charges are from critic2. Neighbours are listed out to 3.22 Å, or to 1.22 times the nearest one's distance if that is more, and gaps are those on the k-mesh. There is no spin–orbit coupling, zero-point motion or temperature.", "known_errors": "On the cases calculated so far, the main method missed its check against published measurements, most of them taken from abstracts or at second hand: against solutes' measured enthalpies of segregation to elements' surfaces, the sign was right in 63 of 69. The size was off by 85% (0.33 eV) at the median of 30, and typically 1.7 times the measured one, and the order was right in 87% of the pairs whose measurements differ by over 30%. In a few tests, a finer k-mesh, a thicker slab or single points in a second code, our DFT code, moved a guest's change in the relaxed work by about 0.01 eV, or under 1% of its cell's work. A harder search of 9 random cases moved none by over 0.01 eV. Those forms are included, but a face, or a guest on a site, may have a lower one too. The changes in the rigid work and the traction depend far more on the guest's form, and on how it lies to the cut: with N in AlN, two equally low forms give the first as 0.0 and −1.0 eV. ", "doubts": ["Some of these results are doubtful; see the notes after them."], "change_in_the_relaxed_work_eV_per_guest": {"r2SCAN": -1.55, "PBEsol": -1.57, "RPBE": -1.46, "r2SCAN+rVV10": -1.57}, "agreement_on_that_change": "The methods agree on the sign. They span 0.11 eV, or 7% of their mean size.", "change_in_the_relaxed_work_percent": {"r2SCAN": -17.1, "PBEsol": -16.4, "RPBE": -18.6, "r2SCAN+rVV10": -15.2}, "change_in_the_rigid_work_eV_per_guest": {"r2SCAN": -1.69, "PBEsol": -1.59, "RPBE": -1.49, "r2SCAN+rVV10": -1.74}, "change_in_the_peak_traction_percent": {"r2SCAN": -15.5, "PBEsol": -14.3, "RPBE": -15.1, "r2SCAN+rVV10": -14.8}, "agreement_on_the_traction's_change": "The methods agree on the sign. They span 1.2 percentage points, or 8% of their mean size.", "relaxed_work_of_separation_J_per_m2": {"with_guests": {"r2SCAN": 4.76, "PBEsol": 5.12, "RPBE": 3.96, "r2SCAN+rVV10": 5.54}, "clean": {"r2SCAN": 5.74, "PBEsol": 6.12, "RPBE": 4.87, "r2SCAN+rVV10": 6.53}}, "peak_traction_GPa": {"with_guests": {"r2SCAN": 33.5, "PBEsol": 36.1, "RPBE": 29.6, "r2SCAN+rVV10": 35.8}, "clean": {"r2SCAN": 39.6, "PBEsol": 42.1, "RPBE": 34.9, "r2SCAN+rVV10": 42.0}}, "cut": {"bonds_broken_in_the_cell": "12 Ru–Ru of 2.64 Å", "outermost_atoms": "4 Ru on both faces", "gap_between_its_atomic_planes_ang": 2.13}, "perfect_crystal_r2SCAN": {"space_group": "P6_3/mmc (194)", "conventional_cell_to_which_the_indices_refer": {"a_ang": 2.704, "c_ang": 4.26, "gamma": 120.0}, "atoms": [{"element": "Ru", "neighbours_ang": "6 Ru at 2.641, 6 Ru at 2.704", "bader_charge_e": 0.0}]}, "guest_in_the_crystal_r2SCAN": {"distance_from_the_cut's_middle_ang": 1.08, "neighbours_ang": "6 Ru at 2.667, 6 Ru at 2.704", "bader_charge_e": 0.29, "expansion_along_the_normal_on_the_coarser_mesh_ang": -0.02, "that_on_the_finer_mesh_estimated_from_its_remaining_stress_ang": 0.03, "starts_on_the_coarser_mesh": [{"start": "one of the search's", "ended": "as the one given"}], "structure": {"cell_ang": [[5.408, 0.0, 0.0], [2.704, 4.684, 0.0], [0.0, 0.0, 17.018]], "atoms_ang": ["Ru -1.352 -0.784 1.097", "Ru -1.352 0.781 3.187", "Ru -1.352 -0.779 5.324", "Ru -1.352 0.781 7.445", "Ru -1.352 -0.779 9.567", "Ru -1.352 0.781 11.704", "Ru -1.352 -0.784 13.794", "Ru 0.003 1.563 1.097", "Ru -0.008 3.127 3.205", "Ru -0.002 1.560 5.324", "Ru -0.002 3.124 7.445", "Ru -0.002 1.560 9.567", "Ru -0.008 3.127 11.686", "Ru 0.003 1.563 13.794", "Ru -0.023 3.136 15.955", "Ru 1.352 -0.781 1.064", "Ru 1.352 0.771 3.205", "Ru 1.352 -0.781 5.312", "Ru 1.352 0.778 7.445", "Ru 1.352 -0.781 9.579", "Ru 1.352 0.771 11.686", "Ru 1.352 -0.781 13.827", "Ru 1.352 0.754 15.955", "Ru 2.701 1.563 1.097", "Ru 2.713 3.127 3.205", "Ru 2.706 1.560 5.324", "Ru 2.706 3.124 7.445", "Ru 2.706 1.560 9.567", "Ru 2.713 3.127 11.686", "Ru 2.701 1.563 13.794", "Ru 2.727 3.136 15.955", "Ge -1.352 0.781 15.955"]}}, "guest_on_a_face_r2SCAN": {"face": "upper", "height_over_the_host's_outermost_atom_ang": 0.19, "neighbours_ang": "6 Ru at 2.711, 3 Ru at 2.729", "bader_charge_e": 0.1, "work_function_eV": {"upper_face": 4.69, "lower_face": 5.0}, "starts_on_the_coarser_mesh": [{"start": "one of the search's", "ended": "as the one given"}], "structure": {"cell_ang": [[5.408, 0.0, 0.0], [2.704, 4.684, 0.0], [0.0, 0.0, 27.4]], "atoms_ang": ["Ru -1.351 -0.783 6.336", "Ru -1.351 0.781 8.388", "Ru -1.351 -0.782 10.514", "Ru -1.351 0.781 12.641", "Ru -1.351 -0.781 14.771", "Ru -1.351 0.781 16.885", "Ru -1.351 -0.763 19.008", "Ru 0.003 1.562 6.336", "Ru 0.001 3.123 8.376", "Ru 0.002 1.562 10.514", "Ru 0.001 3.122 12.641", "Ru 0.001 1.561 14.771", "Ru -0.004 3.125 16.886", "Ru -0.014 1.552 19.008", "Ru 0.012 3.116 21.072", "Ru 1.353 -0.781 6.342", "Ru 1.353 0.780 8.376", "Ru 1.353 -0.781 10.516", "Ru 1.353 0.781 12.641", "Ru 1.353 -0.781 14.771", "Ru 1.353 0.775 16.886", "Ru 1.353 -0.781 19.017", "Ru 1.353 0.793 21.072", "Ru 2.703 1.562 6.336", "Ru 2.706 3.123 8.376", "Ru 2.704 1.562 10.514", "Ru 2.705 3.122 12.641", "Ru 2.705 1.561 14.771", "Ru 2.710 3.125 16.886", "Ru 2.721 1.552 19.008", "Ru 2.694 3.116 21.072", "Ge -1.351 0.781 21.259"]}}, "clean_slab_r2SCAN": {"work_function_eV": 4.99, "largest_move_from_the_crystal's_sites_ang": 0.09}, "rigid_opening_with_guests_r2SCAN": {"columns": ["opening_ang", "energy_J_per_m2", "traction_GPa", "largest_moment_muB"], "rows": ["0 | 0.0 | -0.74 | –", "0.25 | 0.428 | 28.9 | –", "0.45 | 1.069 | 33.5 | 0.32", "0.65 | 1.727 | 32.3 | 0.5", "0.9 | 2.479 | 27.8 | 0.6", "1.4 | 3.585 | 17.0 | 0.69", "2.2 | 4.438 | 6.08 | 0.71", "apart | 4.844 | – | 0.67"]}, "rigid_opening_clean_r2SCAN": {"columns": ["opening_ang", "energy_J_per_m2", "traction_GPa"], "rows": ["0 | 0.0 | 0.15", "0.25 | 0.514 | 33.9", "0.45 | 1.261 | 39.5", "0.5 | 1.456 | 39.6", "0.65 | 2.04 | 38.6", "0.9 | 2.95 | 34.0", "1.4 | 4.334 | 21.6", "2.2 | 5.421 | 7.57", "apart | 5.916 | –"]}, "notes_on_the_results": {"doubts": ["From either of two starts, a single point for PBEsol's value kept under half the moments of the state that it repeats, so it may be another magnetic state's.", "From either of two starts, a single point for RPBE's value kept under half the moments of the state that it repeats, so it may be another magnetic state's.", "r²SCAN gave the host's atoms at the faces moments of up to 0.67 μB, though the crystal isn't a magnet. It tends to overstate metals' magnetism."]}, "run_times": ["r²SCAN relaxation of the crystal, in VASP (2 atoms): 491 s on 16 vCPUs (AMD EPYC).", "a search of cuts and their faces on the learned potential PET-MAD (8 atoms): 147 s on 16 vCPUs (AMD EPYC).", "r²SCAN relaxation of a slab, in VASP (8 atoms): 353 s on 16 vCPUs (AMD EPYC).", "r²SCAN trial of moments, in VASP (8 atoms): 485 s on 16 vCPUs (AMD EPYC).", "r²SCAN relaxation of a slab, from a shake, in VASP (8 atoms): 817 s on 16 vCPUs (AMD EPYC).", "a search of faces in a wider cell on the learned potential PET-MAD (32 atoms): 318 s on 16 vCPUs (AMD EPYC).", "r²SCAN relaxation of a slab, in VASP, 2 runs (32 atoms): 569 to 1,722 s each on 32 vCPUs (AMD EPYC).", "r²SCAN trial of moments, in VASP (32 atoms): 3,075 s on 32 vCPUs (AMD EPYC).", "r²SCAN relaxation of a slab, from a shake, in VASP (32 atoms): 7,187 s on 32 vCPUs (AMD EPYC).", "a search of a guest's sites on the learned potential PET-MAD (32 atoms): 101 s on 16 vCPUs (AMD EPYC).", "r²SCAN single point of the closed cell, in VASP, 3 runs (32 atoms): 388 to 1,529 s each on 32 vCPUs (AMD EPYC, Intel Xeon).", "r²SCAN single point of a slab, in VASP, 4 runs (32 atoms): 1,122 to 3,662 s each on 32 vCPUs (AMD EPYC, Intel Xeon).", "r²SCAN single point of a partly opened cut, in VASP, 13 runs (32 atoms): 675 to 4,015 s each on 32 vCPUs (AMD EPYC, Intel Xeon).", "PBEsol relaxation of the crystal, in VASP (2 atoms): 73 s on 16 vCPUs (AMD EPYC).", "PBEsol single point of the closed cell, in VASP, 2 runs (32 atoms): 603 to 625 s each on 32 vCPUs (AMD EPYC).", "PBEsol single point of a slab, in VASP, 5 runs (32 atoms): 513 to 2,972 s each on 32 vCPUs (AMD EPYC).", "PBEsol single point of a partly opened cut, in VASP, 3 runs (32 atoms): 635 to 2,544 s each on 32 vCPUs (AMD EPYC).", "RPBE relaxation of the crystal, in VASP (2 atoms): 80 s on 16 vCPUs (AMD EPYC).", "RPBE single point of the closed cell, in VASP, 2 runs (32 atoms): 423 to 591 s each on 32 vCPUs (AMD EPYC, Intel Xeon).", "RPBE single point of a slab, in VASP, 5 runs (32 atoms): 513 to 2,114 s each on 32 vCPUs (AMD EPYC, Intel Xeon).", "RPBE single point of a partly opened cut, in VASP, 3 runs (32 atoms): 788 to 2,570 s each on 32 vCPUs (AMD EPYC).", "r²SCAN+rVV10 single point of the closed cell, in VASP, 2 runs (32 atoms): 766 to 938 s each on 32 vCPUs (AMD EPYC, Intel Xeon).", "r²SCAN+rVV10 single point of a slab, in VASP, 4 runs (32 atoms): 769 to 3,372 s each on 32 vCPUs (AMD EPYC, Intel Xeon).", "r²SCAN+rVV10 single point of a partly opened cut, in VASP, 2 runs (32 atoms): 1,291 to 2,768 s each on 32 vCPUs (AMD EPYC, Intel Xeon).", "r²SCAN relaxation of the crystal with its guest, in VASP (32 atoms): 1,109 s on 32 vCPUs (Intel Xeon)."]}